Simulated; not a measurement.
{"subject": "The ideal tensile strength of the Σ5 (310)[001] symmetric tilt boundary of Cu (fcc), with Au in place of Cu", "series": ["Tensile strength of the Σ5 (310)[001] symmetric tilt boundary of Cu (fcc) with guests, at 4.9 atoms per nm²", "Tensile strength of grain boundaries of Cu (fcc) with Au"], "method": "Plane-wave PAW DFT in VASP 6.6.1 (our patched build, which its runs name), at 0 K, without vibrations or spin–orbit coupling. A periodic bicrystal is stretched along its boundaries' normal, with its width held at the bulk's and no shear strain, and its atoms are relaxed at each step. The strength is the highest normal stress on that path. r²SCAN, PBEsol and RPBE each have a path of their own, on their own lattice and with their own random shaking. The cell is too small for a crack or a dislocation to start locally, so this is an ideal strength, far above a real one. The cell has 40 sites, is 3.6 Å across at its narrowest, and has two equivalent boundaries about 12 Å apart. Their starting form was proposed by a search on potentials, relaxed by DFT in our DFT code, and scaled to VASP's lattice. Strains count from that clean cell's height. Each boundary has one Au atom for every 0.20 nm², started at the site that was lowest for it in a wider cell, though another may be lower at this coverage. Whether so much would gather there isn't tested. A large guest's path starts compressed, and that of a small one on a site may start stretched. The clean boundary is pulled in the same cell, which may be wider than its smallest repeat, and so weaker. The steps are of 3% strain, until the stress has fallen by a fifth, or for three steps after its highest. A bicrystal goes on past such a fall while it has slid more than it has opened, and for up to six steps after its highest while its stress is rising again. Two more, of 1.5% and 0.75%, then start from the highest point so far, and from any earlier peak that it fell a fifth from. Each step's start is shaken by 0.02 Å, and relaxed without symmetry, by an optimiser of ours, to 0.008 eV/Å, or until its stress is 30% under the highest. So a stress that is marked as not fully relaxed shows only where we stopped, and might have fallen to nothing. No test for saddles follows, and the highest point usually lies slightly past an instability. The datasets are Au and Cu, the cutoff is 450 eV, and the Gaussian smearing is 0.15 eV. The bicrystal's mesh is 8×5×1. Stresses are corrected for the basis's own (Pulay) stress, which was found from the bulk's energies, and is +0.9 GPa in r²SCAN. The k-points that are listed for the lattice's runs are counted before the crystal's symmetry reduced them. The paths have no spin.", "known_errors": "In our tests, other shaking and a finer k-mesh changed 15 strengths of six boundaries by a median 2%, but one by over 10% (Cu with Bi), and moved Cu's stresses before the peak by up to 9% of its strength, and Al's by about 5%. Merely rerunning an Ir boundary that rearranges changed its strength by up to 12%. Doubling the cell's narrow side lowered the strength of Mo's Σ5 (310) by 11%, and made the Σ3 (111) of Mo and W give way sooner too, but didn't change that of NiAl's Σ5 (310). A second code, our DFT code, with the unstretched cell's height and shear relaxed, gave seven r²SCAN strengths from 5% lower to 0.5% higher. ", "lab_check": "This sort passed its lab check, of the sign of a guest's effect in metals, but with no margin. By the median of two or three boundaries, r²SCAN had the right sign for 36 of 37 pairs of guest and metal that mechanical tests find embrittled, and for 4 of 6 that they find strengthened. Three of those six changes are within 2% of zero, and it wrongly has Th weaken Ir by about 30%. Two more pairs had too few values. Most of the measurements are loose, and the strengths' sizes are unchecked.", "doubts": ["Some of these results are doubtful; see the notes after them."], "the_clean_boundary": {"strain_percent_and_stress_GPa": {"r²SCAN": [[0.0, 1.0], [3.0, 5.9], [6.0, 10.0], [9.0, 12.5], [12.0, 15.1], [15.0, 17.3], [15.75, 17.5], [16.5, 10.7, "not fully relaxed"], [18.0, 11.9, "not fully relaxed"], [21.0, 11.5, "not fully relaxed"], [24.0, 10.8, "not fully relaxed"]], "PBEsol": [[0.0, 0.9], [3.0, 6.2], [6.0, 10.4], [9.0, 13.7], [12.0, 16.0], [15.0, 18.0], [16.5, 18.6], [17.25, 11.4, "not fully relaxed"], [18.0, 12.5, "not fully relaxed"]], "RPBE": [[0.0, 0.6], [3.0, 4.5], [6.0, 7.5], [9.0, 9.6], [12.0, 11.4], [15.0, 12.7], [15.75, 12.6], [16.5, 8.4, "not fully relaxed"], [18.0, 8.3, "not fully relaxed"]]}, "strength_GPa": {"r²SCAN": 17.5, "PBEsol": 18.6, "RPBE": 12.7}, "r²SCAN_at_the_highest_stress": {"mean_sideways_stress_GPa": 12.2, "shear_stress_on_the_plane_GPa": 0.0}, "r²SCAN_structures": {"most_stretched_bond": {"atoms": "Cu–Cu", "length_A": {"at_0_percent": 2.89, "at_the_highest_stress": 4.15}, "its_nearer_atom_from_a_boundary_A": 0.0}, "roomiest_hole": {"at_0_percent": {"radius_to_the_nearest_nucleus_A": 2.0, "that_atom's_first_distance_from_a_boundary_A": 2}, "at_the_highest_stress": {"radius_to_the_nearest_nucleus_A": 2.2, "that_atom's_first_distance_from_a_boundary_A": 1}, "at_24_percent_not_fully_relaxed": {"radius_to_the_nearest_nucleus_A": 3.0, "that_atom's_first_distance_from_a_boundary_A": 2}}, "largest_sideways_slip_between_neighbours_A": {"at_the_highest_stress": 0.2, "at_24_percent_not_fully_relaxed": 2.2}}}, "the_boundary_with_Au": {"strain_percent_and_stress_GPa": {"r²SCAN": [[0.0, -1.3], [3.0, 4.1], [6.0, 8.4], [9.0, 11.8], [12.0, 13.9], [15.0, 15.7], [18.0, 16.9], [18.75, 17.0], [19.5, 11.4, "not fully relaxed"], [21.0, 11.9, "not fully relaxed"]], "PBEsol": [[0.0, -1.1], [3.0, 4.5], [6.0, 9.0], [9.0, 12.6], [12.0, 15.6], [15.0, 16.9], [18.0, 18.2], [19.5, 18.7], [20.25, 13.1, "not fully relaxed"], [21.0, 11.6, "not fully relaxed"]], "RPBE": [[0.0, -0.8], [3.0, 3.2], [6.0, 6.5], [9.0, 9.0], [12.0, 11.2], [15.0, 12.2], [16.5, 12.7], [17.25, 12.9], [18.0, 7.6, "not fully relaxed"]]}, "strength_GPa": {"r²SCAN": 17.0, "PBEsol": 18.7, "RPBE": 12.9}, "r²SCAN_at_the_highest_stress": {"mean_sideways_stress_GPa": 12.1, "shear_stress_on_the_plane_GPa": 0.0}, "r²SCAN_structures": {"most_stretched_bond": {"atoms": "Cu–Cu", "length_A": {"at_0_percent": 2.47, "at_the_highest_stress": 3.52}, "its_nearer_atom_from_a_boundary_A": 0.0}, "roomiest_hole": {"at_0_percent": {"radius_to_the_nearest_nucleus_A": 2.0, "that_atom's_first_distance_from_a_boundary_A": 2}, "at_the_highest_stress": {"radius_to_the_nearest_nucleus_A": 2.3, "that_atom's_first_distance_from_a_boundary_A": 2}, "at_21_percent_not_fully_relaxed": {"radius_to_the_nearest_nucleus_A": 2.6, "that_atom's_first_distance_from_a_boundary_A": 0}}, "largest_sideways_slip_between_neighbours_A": {"at_the_highest_stress": 0.6, "at_21_percent_not_fully_relaxed": 0.6}}}, "result": {"strength_GPa": {"r²SCAN": 17.0, "PBEsol": 18.7, "RPBE": 12.9}, "change_from_the_clean_boundary_percent": {"r²SCAN": -2.8, "PBEsol": 0.6, "RPBE": 1.2}, "agreement": "The methods span 31% of the highest strength. In r²SCAN, PBEsol and RPBE it's within 10% of the clean boundary, which is too close to tell."}, "structure": {"about": "The bicrystal at its highest stress, relaxed in r²SCAN, in Cartesian Å. Its boundaries began near 0.5 and 0.0 of its height.", "cell": [[3.583, 0.0, 0.0], [0.0, 5.665, 0.0], [0.0, 0.0, 27.686]], "atoms": ["Cu 0.89 0.79 -0.42", "Cu 0.92 2.76 1.50", "Cu 2.71 1.08 2.20", "Cu 0.92 5.03 2.79", "Cu 2.71 3.34 3.42", "Cu 0.92 1.65 4.04", "Cu 2.71 -0.04 4.69", "Cu 0.92 3.94 5.32", "Cu 2.72 2.26 5.96", "Cu 0.92 0.57 6.58", "Cu 2.72 4.55 7.22", "Cu 0.92 2.87 7.86", "Cu 2.72 1.18 8.49", "Cu 0.92 5.15 9.11", "Cu 2.72 3.45 9.80", "Cu 0.92 1.78 10.38", "Cu 2.72 0.09 10.95", "Cu 0.92 4.05 11.63", "Cu 2.71 2.32 12.44", "Cu 2.71 4.88 13.41", "Cu 2.68 2.92 15.35", "Cu 0.88 4.60 16.05", "Cu 2.67 0.64 16.64", "Cu 0.88 2.34 17.27", "Cu 2.67 4.02 17.89", "Cu 0.88 5.72 18.53", "Cu 2.67 1.73 19.16", "Cu 0.88 3.42 19.81", "Cu 2.67 5.10 20.43", "Cu 0.88 1.13 21.07", "Cu 2.67 2.81 21.70", "Cu 0.88 4.50 22.34", "Cu 2.67 0.53 22.96", "Cu 0.88 2.22 23.64", "Cu 2.67 3.90 24.22", "Cu 0.88 5.59 24.80", "Cu 2.67 1.62 25.48", "Cu 0.88 3.35 26.29", "Au 0.89 1.10 14.44", "Au 2.71 4.57 0.60"]}, "notes_on_the_results": {"doubts": ["At its highest point in RPBE the fixed cell also bears a shear stress, of up to 6% of its strength, so grains that were free to slide might give another value."]}, "run_times": ["r²SCAN stresses of the perfect crystal, for its lattice, in VASP (1 atoms): 138 s on 16 vCPUs (AMD EPYC).", "PBEsol stresses of the perfect crystal, for its lattice, in VASP (1 atoms): 50 s on 16 vCPUs (AMD EPYC).", "RPBE stresses of the perfect crystal, for its lattice, in VASP (1 atoms): 86 s on 16 vCPUs (AMD EPYC).", "r²SCAN relaxation in VASP, 21 runs (40 atoms): 697 to 8,269 s each on 32 vCPUs (AMD EPYC, Intel Xeon).", "PBEsol relaxation in VASP, 19 runs (40 atoms): 345 to 6,182 s each on 32 vCPUs (AMD EPYC, Intel Xeon).", "RPBE relaxation in VASP, 18 runs (40 atoms): 365 to 2,879 s each on 32 vCPUs (AMD EPYC, Intel Xeon)."]}